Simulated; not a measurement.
{"material": "R-3m CuCrO₂(1-102) on I-4 ZnGa₂Te₄(100)", "family": "junctions of semiconductors and insulators", "design": {"substrate": "ZnGa2Te4", "film": "CuCrO2", "fit": 1}, "method": "One abrupt interface between two stoichiometric slabs in vacuum, at 0 K, with the film strained to the substrate. Indices are on the axes of each space group's standard setting. Each crystal was relaxed beforehand in r²SCAN+rVV10 in VASP. The learned potential PET-MAD ranked its faces and endings, and with D3 chose the arrangement, and but for magnetic metals and some other magnets set the film's thinning and inner displacements and each slab's far face, which DFT holds as they are. r²SCAN+rVV10 in our DFT code (PAW, 480 eV, dipole correction) relaxed up to 6 Å on each side of the interface, and the same atoms of each slab alone, for up to three pairs of endings. The values are those of the pair with the highest work of separation less the cost of its two cuts, which is the potential's less what the bare slabs gain in DFT. Band edges are those of the unstrained bulk crystals in HSE06, plus any spin–orbit shift from r²SCAN in VASP, lined up by the atoms' potentials in each slab's middle, and followed to the interface along any field there.", "check_against_measurements": {"summary": "The valence offsets were compared with published measurements on 103 pairs, whatever face was measured, and the conduction offsets on 40, many of them derived from measured gaps. They were 0.91 and 0.93 eV off (root mean square). Half of the valence offsets were within 0.38 eV, but 19 missed by over 1 eV, and the worst by 3.9 eV. Sorted afterwards, those with a face that is said to be made neutral by a partly filled plane, or with a warning of a field, did no better than predicting no change, and those with a gap of over 6 eV were about 1.2 eV off. The work and the dipole are unchecked. About a fifth of the library was added after this comparison: most of its magnets, ordered alloys and semimetals, every crystal of over 24 atoms, and those with Pr, Nd or a noble gas.", "properties": {"valence offset": {"bar": "missed, with a mean error in a change of 0.92 eV, against a bar of 0.35 and 1.76 for predicting no change", "least_change_taken_as_resolved": "0.95 eV"}, "conduction offset": {"bar": "missed, with a mean error in a change of 0.70 eV, against a bar of 0.35 and 1.42 for predicting no change", "least_change_taken_as_resolved": "0.95 eV"}}}, "known_limit": "Our DFT code often warns that a k-mesh, which is shifted off Γ, lacks the crystal's symmetry. For 107 bulk crystals with that warning, the HSE06 gaps were within 0.1 eV of VASP's. Its effect on the slabs is untested.", "warnings": ["HSE06 can miss a magnet's gap by over 1 eV. It makes those of iron(III)'s and chromium(III)'s oxides too wide, and those of manganese(II)'s compounds too narrow.", "Nothing tests how far the two crystals would react in time, or whether this interface could be grown. Other faces, endings or oxygen contents can give very different values."], "caution": "Some of these results are doubtful; see the notes after them.", "substrate": {"formula": "ZnGa2Te4", "space_group": "I-4", "lattice_lengths_A": [5.977, 5.977, 11.822], "face": "(100)", "cells_in_the_ending": 1, "outer_planes_before_relaxing": "Te₂, ZnGa₂ at 1.6 Å, Te₄ at 3.1 Å (the cut goes through a plane of Te₄, and leaves it partly filled, with Te₂)", "on_the_relaxed_bare_face": "each element's outermost atom lies at a depth of 0.0 Å for Te, 1.5 Å for Ga and 2.0 Å for Zn", "hse06_gap_eV": 1.54, "r2scan_rvv10_gap_without_spin_orbit_coupling_eV": 1.39, "spin_orbit_coupling_included": true, "bare_ionisation_energy_eV": 5.7, "bare_electron_affinity_eV": 4.16}, "film": {"formula": "CuCrO2", "space_group": "R-3m", "lattice_lengths_A": [2.933, 2.933, 17.195], "face": "(1-102)", "cells_in_the_ending": 1, "outer_planes_before_relaxing": "O, CuCr at 0.5 Å, O at 1.0 Å, O at 2.4 Å", "on_the_relaxed_bare_face": "each element's outermost atom lies at a depth of 0.0 Å for O, 0.5 Å for Cr and 0.5 Å for Cu", "space_group_note": "The group is that without the spins. The cell was relaxed in a magnetic order of lower symmetry.", "note": "The lattice lengths are the unstrained crystal's, and the bare levels the strained film's.", "hse06_gap_eV": 3.26, "r2scan_rvv10_gap_without_spin_orbit_coupling_eV": 1.89, "spin_orbit_coupling_included": false, "bare_ionisation_energy_eV": 5.74, "bare_electron_affinity_eV": 2.48}, "fit": "4 cells of CuCrO₂(1-102) on 1 of ZnGa₂Te₄(100), with [1-10-1] along [010], in 70.7 Å² and 184 atoms; the film is strained by +0.3% and −0.5% in the plane and +0.2% along its normal", "values": {"valence_offset_eV": 0.11, "conduction_offset_eV": 1.83, "work_of_separation_J_per_m2": 0.31, "shortest_distance_across_A": 2.88, "interface_dipole_eV": 0.15, "alignment": "between types I and II, as the two valence edges are nearly level"}, "standard_errors": {}, "definitions": {"valence_offset_eV": "The film's valence edge less the substrate's.", "conduction_offset_eV": "The film's conduction edge less the substrate's.", "work_of_separation_J_per_m2": "The energy to part the interface into two relaxed slabs, with the film still strained.", "shortest_distance_across_A": "The shortest distance between an atom of the substrate and one of the film.", "interface_dipole_eV": "How far joining raises the film's levels against the substrate's, from where a common vacuum level puts them."}, "search": ["the learned potential PET-MAD, with D3's dispersion, relaxed 32 placings, and has a work of separation of 0.25 J/m² for this one", "ZnGa₂Te₄ ends, before relaxing and in one cell of its face, in Te₂, ZnGa₂ at 1.6 Å, Te₄ at 3.1 Å (the cut goes through a plane of Te₄, and leaves it partly filled, with Te₂)", "CuCrO₂ ends, before relaxing and in one cell of its face, in O, CuCr at 0.5 Å, O at 1.0 Å, O at 2.4 Å", "the potential has no spin, and was given Ga in place of Cr"], "other_endings": [], "bonding": "shortest distance across 2.88 Å (Cr–Te, the film's atom first); contacts within 1.17 times their covalent radii and 0.7 Å of both atoms' shortest: Cr–Te 1.4 per nm² at 2.88 Å, Cu–Te 1.4 per nm² at 3.14 Å", "magnetism": ["bulk CuCrO₂ is antiferromagnetic, with 2.8 µB on Cr, which came lowest from 4 collinear starts in VASP's r²SCAN before it was relaxed, though another nearly ties with it; longer and non-collinear orders weren't tried, and the real crystal's may differ", "in our DFT code's spheres, which differ from VASP's, its magnetic atoms nearest the interface have 2.3 to 2.4 µB on Cr, against 2.4 µB on Cr at the bare face; inside the slab they have 2.4 µB on Cr", "CuCrO₂'s cells are counted as magnetic ones, and its slab's moments needn't cancel", "CuCrO₂'s edges leave out spin–orbit coupling", "with spins started as in the bulk, the joined cell has 0.0 µB, and its parts 0.0"], "moments_of_the_structures_atoms_bohr_magnetons": [-0.0, 0.0, 0.0, 0.0, 0.0, -0.0, -0.0, -0.0, -0.0, 0.0, 0.0, 0.0, -0.0, 0.0, -0.0, -0.0, 0.0, 0.0, 0.0, 0.0, 0.0, 0.0, 0.0, 0.0, 0.0, 0.0, 0.0, 0.0, 0.0, 0.0, 0.0, 0.0, 0.0, 0.0, 0.0, 0.0, 0.0, 0.0, 0.0, -0.0, 0.0, 0.0, 0.0, 0.0, 0.0, 0.0, 0.0, -0.0, 0.0, 0.0, 0.0, 0.0, 0.0, 0.0, -0.0, -0.01, -0.01, 0.01, -2.32, -0.01, 0.01, 2.38, -0.01, 0.01, -0.01, 0.02, -2.36, -0.01, 0.01, 2.36, -0.02, 0.01, -0.01, 0.02, -2.36, -0.01, 0.01, 2.36, -0.02, 0.0, -0.0, 0.01, -2.38, -0.01, 0.01, 2.32, -0.02, 0.0, -0.01, 0.01, -2.32, -0.01, 0.01, 2.38, -0.01, 0.01, -0.01, 0.02, -2.36, -0.01, 0.01, 2.36, -0.02, 0.01, -0.01, 0.02, -2.36, -0.01, 0.01, 2.36, -0.02, 0.0, -0.0, 0.01, -2.38, -0.01, 0.01, 2.34, -0.02, 0.0, -0.01, 0.01, -2.32, -0.01, 0.01, 2.38, -0.01, 0.01, -0.01, 0.02, -2.36, -0.01, 0.01, 2.36, -0.02, 0.01, -0.01, 0.02, -2.36, -0.01, 0.01, 2.36, -0.02, 0.0, -0.0, 0.01, -2.39, -0.01, 0.01, 2.33, -0.02, 0.01, -0.01, 0.01, -2.32, -0.01, 0.01, 2.38, -0.01, 0.01, -0.01, 0.02, -2.36, -0.01, 0.01, 2.36, -0.02, 0.01, -0.01, 0.02, -2.36, -0.01, 0.01, 2.36, -0.02, 0.0, -0.0, 0.02, -2.38, -0.01, 0.01, 2.35, -0.01, 0.02], "structure": {"cell_A": [[5.977, 0.0, 0.0], [0.0, 11.822, 0.0], [0.0, 0.0, 60.48]], "symbols": "Te Te Zn Ga Ga Te Te Te Te Zn Ga Ga Te Te Te Te Zn Ga Ga Te Te Te Te Zn Ga Ga Te Te Te Te Zn Ga Ga Te Te Te Te Zn Ga Ga Te Te Te Te Zn Ga Ga Te Te Te Te Zn Ga Ga Te Te O Cu Cr O O Cr Cu O O Cu Cr O O Cr Cu O O Cu Cr O O Cr Cu O O Cu Cr O O Cr Cu O O Cu Cr O O Cr Cu O O Cu Cr O O Cr Cu O O Cu Cr O O Cr Cu O O Cu Cr O O Cr Cu O O Cu Cr O O Cr Cu O O Cu Cr O O Cr Cu O O Cu Cr O O Cr Cu O O Cu Cr O O Cr Cu O O Cu Cr O O Cr Cu O O Cu Cr O O Cr Cu O O Cu Cr O O Cr Cu O O Cu Cr O O Cr Cu O", "substrate_atoms": 56, "positions_from_the_learned_potential_A": [[4.54, 7.31, 7.91], [1.43, 10.42, 7.99], [3.37, 6.39, 9.93], [2.61, 11.37, 10.0], [5.94, 8.8, 9.41], [1.42, 1.61, 11.0], [4.58, 4.33, 11.02], [4.48, 10.18, 11.26], [1.5, 7.57, 11.26], [0.01, 0.04, 12.64], [0.01, 5.9, 12.63], [3.0, 2.97, 12.64], [4.4, 7.49, 14.03], [1.6, 10.25, 14.05], [1.39, 4.33, 14.22], [4.57, 1.58, 14.23], [2.99, 5.91, 15.63], [2.99, 11.82, 15.63], [5.98, 8.87, 15.63], [1.41, 1.58, 17.02], [4.58, 4.33, 17.03], [4.38, 10.25, 17.21], [1.58, 7.49, 17.22], [5.98, 11.82, 18.61], [5.98, 5.91, 18.61], [2.99, 2.96, 18.61], [4.4, 7.49, 20.01], [1.6, 10.25, 20.02], [1.39, 4.33, 20.2], [4.57, 1.58, 20.21], [2.99, 5.91, 21.6], [2.99, 11.82, 21.6], [5.98, 8.87, 21.6], [1.41, 1.58, 23.0], [4.58, 4.33, 23.01], [4.38, 10.25, 23.18], [1.58, 7.49, 23.2], [5.98, 11.82, 24.59], [5.98, 5.91, 24.59], [2.99, 2.96, 24.59], [4.4, 7.49, 25.99], [1.6, 10.25, 26.0], [1.39, 4.33, 26.17], [4.57, 1.58, 26.19], [2.98, 5.94, 27.56], [2.99, 11.8, 27.58], [5.97, 8.88, 27.56], [1.43, 1.64, 28.93], [4.51, 4.26, 28.94], [4.39, 10.22, 29.19], [1.59, 7.55, 29.22], [5.62, 0.43, 30.32], [0.36, 5.51, 30.19], [2.96, 2.93, 30.7], [1.6, 4.54, 32.17], [4.02, 1.12, 32.18], [4.38, 4.44, 52.57], [2.61, 4.43, 52.01], [5.4, 5.91, 51.99], [0.78, 4.43, 51.62], [5.14, 5.91, 50.07], [0.4, 4.43, 49.64], [3.36, 5.9, 49.59], [1.59, 5.9, 49.11], [5.9, 4.45, 47.69], [4.12, 4.41, 47.18], [1.13, 5.88, 47.18], [2.33, 4.37, 46.67], [0.62, 5.93, 45.25], [1.83, 4.41, 44.74], [4.81, 5.89, 44.74], [3.03, 5.85, 44.23], [1.32, 4.45, 42.81], [5.51, 4.41, 42.3], [2.52, 5.88, 42.3], [3.73, 4.37, 41.79], [2.01, 5.93, 40.37], [3.22, 4.41, 39.86], [0.23, 5.89, 39.86], [4.43, 5.88, 39.35], [2.76, 4.4, 37.94], [0.98, 4.4, 37.47], [3.94, 5.88, 37.41], [5.18, 4.42, 36.98], [3.55, 5.89, 35.43], [4.91, 4.41, 35.07], [1.73, 5.89, 34.98], [5.91, 5.9, 34.46], [4.38, 7.39, 52.57], [2.61, 7.39, 52.01], [5.4, 8.87, 51.99], [0.78, 7.38, 51.62], [5.14, 8.86, 50.07], [0.4, 7.38, 49.64], [3.36, 8.86, 49.59], [1.59, 8.86, 49.11], [5.9, 7.4, 47.69], [4.12, 7.37, 47.18], [1.13, 8.84, 47.18], [2.33, 7.32, 46.67], [0.62, 8.88, 45.25], [1.83, 7.36, 44.74], [4.81, 8.84, 44.74], [3.03, 8.8, 44.23], [1.32, 7.4, 42.81], [5.51, 7.37, 42.3], [2.52, 8.84, 42.3], [3.73, 7.32, 41.79], [2.01, 8.88, 40.37], [3.22, 7.36, 39.86], [0.23, 8.84, 39.86], [4.43, 8.83, 39.35], [2.75, 7.36, 37.94], [0.98, 7.36, 37.46], [3.95, 8.84, 37.41], [5.18, 7.36, 36.98], [3.56, 8.83, 35.42], [4.9, 7.37, 35.06], [1.73, 8.83, 35.03], [5.94, 8.83, 34.47], [4.38, 10.35, 52.57], [2.61, 10.34, 52.01], [5.4, 0.0, 51.99], [0.78, 10.34, 51.62], [5.14, 11.82, 50.07], [0.4, 10.34, 49.64], [3.36, 11.82, 49.59], [1.59, 11.82, 49.11], [5.9, 10.36, 47.69], [4.12, 10.32, 47.18], [1.13, 11.8, 47.18], [2.33, 10.28, 46.67], [0.62, 0.01, 45.25], [1.83, 10.32, 44.74], [4.81, 11.8, 44.74], [3.03, 11.76, 44.23], [1.32, 10.36, 42.81], [5.51, 10.32, 42.3], [2.52, 11.8, 42.3], [3.73, 10.28, 41.79], [2.01, 0.01, 40.37], [3.22, 10.32, 39.86], [0.23, 11.8, 39.86], [4.43, 11.79, 39.35], [2.77, 10.32, 37.93], [0.99, 10.32, 37.46], [3.97, 11.8, 37.39], [5.19, 10.3, 36.98], [3.59, 11.76, 35.43], [4.94, 10.31, 35.06], [1.77, 11.74, 35.04], [0.01, 11.76, 34.5], [4.38, 1.48, 52.57], [2.61, 1.47, 52.01], [5.4, 2.96, 51.99], [0.78, 1.47, 51.62], [5.14, 2.95, 50.07], [0.4, 1.47, 49.64], [3.36, 2.95, 49.59], [1.59, 2.95, 49.11], [5.9, 1.49, 47.69], [4.12, 1.45, 47.18], [1.13, 2.93, 47.18], [2.33, 1.41, 46.67], [0.62, 2.97, 45.25], [1.83, 1.45, 44.74], [4.81, 2.93, 44.74], [3.03, 2.89, 44.23], [1.32, 1.49, 42.81], [5.51, 1.45, 42.3], [2.52, 2.93, 42.3], [3.73, 1.41, 41.79], [2.01, 2.97, 40.37], [3.22, 1.45, 39.86], [0.23, 2.93, 39.86], [4.43, 2.92, 39.35], [2.76, 1.45, 37.93], [0.98, 1.44, 37.42], [3.97, 2.91, 37.39], [5.18, 1.44, 36.92], [3.57, 2.95, 35.43], [4.9, 1.45, 34.93], [1.76, 2.97, 35.04], [5.97, 2.95, 34.56]], "relaxed_positions_A": [[4.54, 7.31, 7.91], [1.43, 10.42, 7.99], [3.37, 6.39, 9.93], [2.61, 11.37, 10.0], [5.94, 8.8, 9.41], [1.42, 1.61, 11.0], [4.58, 4.33, 11.02], [4.48, 10.18, 11.26], [1.5, 7.57, 11.26], [0.01, 0.04, 12.64], [0.01, 5.9, 12.63], [3.0, 2.97, 12.64], [4.4, 7.49, 14.03], [1.6, 10.25, 14.05], [1.39, 4.33, 14.22], [4.57, 1.58, 14.23], [2.99, 5.91, 15.63], [2.99, 11.82, 15.63], [5.98, 8.87, 15.63], [1.41, 1.58, 17.02], [4.58, 4.33, 17.03], [4.38, 10.25, 17.21], [1.58, 7.49, 17.22], [5.98, 11.82, 18.61], [5.98, 5.91, 18.61], [2.99, 2.96, 18.61], [4.4, 7.49, 20.01], [1.6, 10.25, 20.02], [1.39, 4.33, 20.2], [4.57, 1.58, 20.21], [2.99, 5.91, 21.6], [2.99, 11.82, 21.6], [5.98, 8.87, 21.6], [1.41, 1.58, 23.0], [4.58, 4.33, 23.01], [4.38, 10.25, 23.18], [1.58, 7.49, 23.2], [5.98, 11.82, 24.59], [5.98, 5.91, 24.59], [2.99, 2.96, 24.59], [4.4, 7.49, 25.99], [1.6, 10.25, 26.0], [1.39, 4.33, 26.17], [4.57, 1.58, 26.19], [2.99, 5.95, 27.59], [2.98, 11.8, 27.6], [5.97, 8.88, 27.57], [1.45, 1.65, 28.93], [4.5, 4.27, 28.98], [4.41, 10.24, 29.2], [1.58, 7.55, 29.22], [5.67, 0.45, 30.36], [0.42, 5.46, 30.21], [2.96, 2.92, 30.76], [1.58, 4.51, 32.25], [4.05, 1.09, 32.21], [4.4, 4.43, 52.53], [2.63, 4.42, 51.96], [5.41, 5.91, 51.95], [0.8, 4.42, 51.58], [5.16, 5.9, 50.03], [0.42, 4.42, 49.59], [3.38, 5.9, 49.54], [1.61, 5.9, 49.07], [5.92, 4.44, 47.64], [4.13, 4.4, 47.13], [1.15, 5.88, 47.13], [2.35, 4.36, 46.62], [0.64, 5.92, 45.2], [1.84, 4.4, 44.69], [4.83, 5.88, 44.7], [3.05, 5.84, 44.19], [1.33, 4.44, 42.77], [5.53, 4.4, 42.26], [2.54, 5.88, 42.26], [3.75, 4.36, 41.75], [2.03, 5.92, 40.33], [3.24, 4.4, 39.82], [0.25, 5.88, 39.82], [4.46, 5.88, 39.31], [2.76, 4.4, 37.9], [1.0, 4.41, 37.4], [3.96, 5.88, 37.39], [5.19, 4.42, 36.94], [3.53, 5.89, 35.45], [4.86, 4.41, 35.06], [1.72, 5.9, 35.06], [5.94, 5.9, 34.54], [4.4, 7.38, 52.53], [2.63, 7.38, 51.96], [5.41, 8.86, 51.95], [0.8, 7.37, 51.58], [5.16, 8.86, 50.03], [0.42, 7.38, 49.59], [3.38, 8.85, 49.54], [1.61, 8.85, 49.07], [5.92, 7.4, 47.64], [4.13, 7.36, 47.13], [1.15, 8.83, 47.13], [2.35, 7.32, 46.62], [0.64, 8.87, 45.2], [1.84, 7.35, 44.69], [4.83, 8.84, 44.7], [3.05, 8.79, 44.19], [1.33, 7.4, 42.77], [5.53, 7.36, 42.26], [2.54, 8.83, 42.26], [3.75, 7.32, 41.75], [2.03, 8.87, 40.33], [3.24, 7.35, 39.82], [0.25, 8.84, 39.82], [4.46, 8.84, 39.31], [2.75, 7.36, 37.9], [0.99, 7.36, 37.4], [3.96, 8.84, 37.39], [5.19, 7.36, 36.93], [3.53, 8.84, 35.44], [4.85, 7.37, 35.05], [1.72, 8.83, 35.06], [5.96, 8.83, 34.52], [4.4, 10.34, 52.53], [2.63, 10.33, 51.96], [5.41, -0.01, 51.95], [0.8, 10.33, 51.58], [5.16, 11.81, 50.03], [0.42, 10.33, 49.59], [3.38, 11.81, 49.54], [1.61, 11.81, 49.07], [5.92, 10.35, 47.64], [4.13, 10.31, 47.13], [1.15, 11.79, 47.13], [2.35, 10.27, 46.62], [0.64, 0.01, 45.2], [1.84, 10.31, 44.69], [4.83, 11.79, 44.7], [3.05, 11.75, 44.19], [1.33, 10.35, 42.77], [5.53, 10.31, 42.26], [2.54, 11.79, 42.26], [3.75, 10.27, 41.75], [2.03, 0.01, 40.33], [3.24, 10.31, 39.82], [0.25, 11.79, 39.82], [4.46, 11.79, 39.31], [2.76, 10.32, 37.9], [1.0, 10.32, 37.39], [3.97, 11.8, 37.38], [5.2, 10.31, 36.94], [3.55, 11.79, 35.44], [4.87, 10.32, 35.05], [1.75, 11.78, 35.08], [0.01, 11.77, 34.55], [4.4, 1.47, 52.53], [2.63, 1.47, 51.96], [5.41, 2.95, 51.95], [0.8, 1.46, 51.58], [5.16, 2.94, 50.03], [0.42, 1.46, 49.59], [3.38, 2.94, 49.54], [1.61, 2.94, 49.07], [5.92, 1.48, 47.64], [4.13, 1.45, 47.13], [1.15, 2.92, 47.13], [2.35, 1.4, 46.62], [0.64, 2.96, 45.2], [1.84, 1.44, 44.69], [4.83, 2.92, 44.7], [3.05, 2.88, 44.19], [1.33, 1.48, 42.77], [5.53, 1.45, 42.26], [2.54, 2.92, 42.26], [3.75, 1.4, 41.75], [2.03, 2.96, 40.33], [3.24, 1.44, 39.82], [0.25, 2.92, 39.82], [4.46, 2.92, 39.31], [2.76, 1.45, 37.9], [0.99, 1.45, 37.38], [3.97, 2.92, 37.38], [5.2, 1.45, 36.89], [3.55, 2.93, 35.44], [4.84, 1.45, 34.96], [1.75, 2.94, 35.08], [5.98, 2.95, 34.6]], "largest_force_eV_per_A": 0.061}, "notes_on_the_results": {"warnings": ["ZnGa₂Te₄'s bare levels, and so the dipole, are those of its partly filled plane, and may be far from a real surface's. So may the line-up, where the crystals hardly bond."]}, "run_times": ["structure search with the learned potential PET-MAD and D3 (184 atoms): 313 s on 16 vCPUs (AMD EPYC).", "r²SCAN+rVV10 potentials and edges of a bulk crystal in our DFT code, 2 runs (7 to 8 atoms): 7 to 12 s each on 16 vCPUs (AMD EPYC).", "HSE06 band edges of a bulk crystal in our DFT code, 2 runs (7 to 8 atoms): 13 s each on 16 vCPUs (AMD EPYC).", "r²SCAN+rVV10 relaxation of a slab in our DFT code (184 atoms): 1,075 s on 60 vCPUs (Intel Xeon).", "r²SCAN+rVV10 single point of a slab in our DFT code (184 atoms): 435 s on 60 vCPUs (Intel Xeon).", "r²SCAN+rVV10 relaxation of a slab in our DFT code, 2 runs (56 to 128 atoms): 196 to 815 s each on 16 vCPUs (Intel Xeon).", "r²SCAN+rVV10 single point of a slab in our DFT code, 2 runs (56 to 128 atoms): 36 to 221 s each on 16 vCPUs (AMD EPYC, Intel Xeon)."]}